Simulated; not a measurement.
{"formula": "Pt2BiTe", "space_group": "P-6m2", "property": "orbital make-up of the electronic states", "method": {"name": "r²SCAN, with Löwdin's projections of the states", "program": "our DFT code", "known_error": "In our tests on 61 crystals, our DFT code and VASP agreed within 0.05 eV on a centre and 1 point on a share nine times in ten, but another choice of orbitals often changes a share by 10 to 60% of itself, and typically moves a centre by 0.1 eV, or by 0.3 for an early metal's d and 0.7 for a metal's p."}, "notes": ["Our DFT code projects the states on free atoms' orbitals, made orthogonal by Löwdin's method, and our own script averages over energy, so counts and shares are approximate.", "A shell's centre is the mean energy of the middle 80% of its filled states, over all its element's atoms, and its marks are the means around their 10% and 90% points. Its count includes its share of the bonds, so a formally empty shell has one too.", "Energies are from the Fermi level, and states are counted down to −12 eV, or −17 for Bi 6s, Bi 6p, Te 5s and Te 5p. A shell may have gaps between its marks, so its centre is a mean and needn't be a level. Weight in a distant band can pull a mark far out, and the centre too.", "Densities of states are of both spins, and are converged to about 5%, except beside narrow peaks and in dips. Those at the Fermi level are averaged over about 0.1 eV, so beside a steep edge they take in its tail.", "The rest of the states lies in shells that aren't named, such as most elements' outer s, or in no orbital, as between the atoms. Most metals' empty p shells aren't projected on, so their neighbours' counts and shares take in part of that weight.", "These states are calculated without spin–orbit coupling, which would split Bi 6p, Pt 5d and Te 5p."], "values": {"filled_shells": {"Pt 5d": {"electrons_per_atom": 9.1, "centre_eV": -3.28, "lower_mark_eV": -5.4, "upper_mark_eV": -1.4}, "Bi 6s": {"electrons_per_atom": 1.9, "centre_eV": -11.09, "lower_mark_eV": -12.4, "upper_mark_eV": -3.7}, "Bi 6p": {"electrons_per_atom": 2.9, "centre_eV": -3.97, "lower_mark_eV": -6.5, "upper_mark_eV": -0.9}, "Te 5s": {"electrons_per_atom": 1.9, "centre_eV": -12.05, "lower_mark_eV": -13.2, "upper_mark_eV": -5.2}, "Te 5p": {"electrons_per_atom": 4.1, "centre_eV": -4.21, "lower_mark_eV": -6.5, "upper_mark_eV": -0.6}}, "states_at_the_fermi_level_per_eV_per_atom": 0.57, "mean_states_per_eV_per_atom_in_ranges_from_the_fermi_level": {"−1.5 to 0 eV": 0.6, "−0.3 to 0 eV": 0.65, "0 to 0.3 eV": 0.39, "0 to 1.5 eV": 0.38}, "shares_at_the_fermi_level_percent": {"Pt 5d": 42, "Te 5p": 32, "Bi 6p": 13, "Bi 6s": 4, "Te 5s": 1, "the rest": 8}, "states_at_the_fermi_level_per_eV_per_atom_of_its_element": {"Pt 5d": 0.49, "Bi 6s": 0.092, "Bi 6p": 0.29, "Te 5s": 0.027, "Te 5p": 0.73}}, "structure": {"cell": {"a": 4.324, "c": 5.555}, "sites": [["Pt", "2g", 0, 0, 0.2526], ["Bi", "1c", "1/3", "2/3", 0], ["Te", "1f", "2/3", "1/3", 0.5]], "relaxed_in": "r²SCAN", "starting_structure": "a guess, made by putting other elements into a structure that a learned potential had relaxed, and scaling its cell"}, "ground_state": {"method": "r²SCAN", "program": "our DFT code", "energy_above_hull_meV_per_atom": 85, "magnetic_order": "none"}, "notes_on_the_results": {"notes": ["Within 1.5 eV of the Fermi level the density of states, per eV and atom and averaged over about 0.1 eV, is highest (0.81) at the lower end of that range. Within 1.5 eV of the Fermi level it is lowest (0.30) at +0.35 eV."]}, "run_times": {"this_property": ["Our DFT code, r²SCAN single point with density of states (4 atoms, 700 k-points, 3,888-point k-mesh for the density of states): 39 s on 4 vCPUs (AMD EPYC)."]}}